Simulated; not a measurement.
{"title": "Diffusion of Ga through WC, as an interstitial", "series": ["Ga in conducting carbides, between the sites", "Guests in WC, between the sites"], "method": "Plane-wave PAW DFT in our DFT code, in a neutral periodic cell of the ideal crystal, of fixed size, at 0 K, with no zero-point energy or spin–orbit coupling. The learned potential PET-OMat-S 1.0 proposed starting structures, and gives none of the values. r²SCAN relaxed them with quicker settings: a 2×2×2 k-mesh, a smearing of 0.2 eV, coarser grids, larger cores for a host's late metals, and plane waves that fade out around 390 eV. r²SCAN's energies are single points at those structures, on a 6×6×6 mesh (interpolated from a coarser one) with that cutoff at 390 eV and a search for lower electronic and magnetic states, and are extrapolated from a smearing of 0.1 eV to none. PBEsol, RPBE and optB86b-vdW gave single points on the coarse mesh, with spin only where r²SCAN has moments and with those structures stretched to each one's own lattice, and take r²SCAN's correction for the mesh.", "search": "The potential found 5 forms and tried 51 paths between them. r²SCAN then made 11 relaxations, screened the saddles that could matter by single points, and made 3 climbing-image elastic bands, from bent starts. No saddle's vibrations were calculated. The search lets the guest push out a host atom that stays near, but adds no other defect to the ideal crystal. This is diffusion through the perfect lattice, while in a real film grain boundaries are often much faster.", "definitions": "The migration barrier is the highest saddle of the lowest path found on which the guest can travel without end, over the defect's lowest form. The highest saddle over the guest's own element is the solution energy plus the barrier. The guest comes from orthorhombic (α) Ga. The host's formation energy takes its carbon from diamond. A relaxation volume is by how much the defect would swell the crystal at a fixed shape (which the bulk modulus also assumes), and directions are on the conventional cell's three axes.", "known_errors": "Interstitials' barriers in compounds haven't been checked against measurements. In tests, a final mesh 1.6 times as dense moved 9 barriers by 0.01 eV on average (0.4% of their size, and 0.03 eV at most), and 21 vacancies' formation energies by 0.03 eV on average (1.4% of their size, and 0.13 eV at most). Cells of twice the size moved 14 barriers by 0.09 eV on average (3.0% of their size, and 0.39 eV at most), and 12 vacancies' formation energies by 0.07 eV on average (2.3% of their size, and 0.29 eV at most). VASP in our DFT code's place moved 7 barriers by 0.01 eV on average (0.3% of their size, and 0.02 eV at most), and 4 vacancies' formation energies by 0.01 eV on average (0.3% of their size, and 0.02 eV at most). The search can miss a lower path or form. Of 53 routes that a test searched again, twice as hard and with other potentials, 4 ended with a saddle or a resting form over 0.1 eV lower, and 2 with one that much higher, by up to 23% of the barrier. ", "host": {"name": "WC", "structure": "WC type", "space_group": "P-6m2 (187)", "r²SCAN lattice constants, Å": [2.913, 2.913, 2.836], "r²SCAN bulk modulus, GPa": 404, "supercell": "128 sites, at least 11.34 Å from their images", "formation energy, eV per atom": {"r²SCAN": -0.23, "PBEsol": -0.25, "RPBE": -0.2, "optB86b-vdW": -0.25}, "r²SCAN mean Bader charges, e": {"W": 1.49, "C": -1.49}, "r²SCAN chemical potentials, in eV from the pure elements'": {"W-rich": {"W": 0.0, "C": -0.46}, "C-rich": {"W": -0.46, "C": 0.0}}}, "values": {"migration barrier, eV": {"r²SCAN": 2.31, "PBEsol": 1.89, "RPBE": 1.91, "optB86b-vdW": 1.96}, "solution energy, eV": {"r²SCAN": 8.02, "PBEsol": 8.04, "RPBE": 8.16, "optB86b-vdW": 8.11}, "highest saddle over the guest's own element, eV": {"r²SCAN": 10.33, "PBEsol": 9.94, "RPBE": 10.07, "optB86b-vdW": 10.07}, "directions": "That barrier is for travel within the (0 0 1) plane or any equivalent.", "migration barrier in all three dimensions (an upper bound), eV": {"r²SCAN": 5.59, "PBEsol": 5.59, "RPBE": 5.21, "optB86b-vdW": 5.36}, "agreement": "r²SCAN, PBEsol, RPBE and optB86b-vdW put the migration barrier from 1.89 to 2.31 eV, a spread of 18% of r²SCAN's value."}, "rates": {"about": "Each is log₁₀ of a rate in s⁻¹, as ν exp(−E/kT) with that functional's energy. ν is 7.2 THz, the frequency in a sine-shaped well of the limiting hop's r²SCAN height, length and mass. That leaves out the entropy and the number of equivalent hops, which can add two or more decades, and an error of 0.1 eV is 0.75 decades at 400 °C.", "one interstitial's passages over the highest saddle": {"100 °C": {"r²SCAN": -18.3, "PBEsol": -12.7, "RPBE": -12.9, "optB86b-vdW": -13.6}, "400 °C": {"r²SCAN": -4.4, "PBEsol": -1.3, "RPBE": -1.4, "optB86b-vdW": -1.8}, "800 °C": {"r²SCAN": 2.0, "PBEsol": 4.0, "RPBE": 3.9, "optB86b-vdW": 3.7}}}, "the lowest form, in r²SCAN": {"form": "The guest lies off the sites, 1.68 Å from the nearest.", "guest's nearest atoms' distances, Å": {"C": [1.86, 1.86, 1.86], "W": [2.35, 2.35, 2.35, 2.35, 2.35, 2.35]}, "guest's Bader charge, e": 0.32, "guest's Bader volume, Å³": 8.2, "guest's moment, μB": 0.0, "relaxation volume, Å³": 15.7, "atoms around the guest (x y z from it, Å)": "C -1.61 0.93 0.00; C 0.00 -1.86 0.00; C 1.61 0.93 0.00; W 1.57 -0.91 -1.50; W 0.00 1.81 -1.50; W -1.57 -0.91 -1.50; W 1.57 -0.91 1.50; W -1.57 -0.91 1.50; W 0.00 1.81 1.50; C -1.47 0.85 -2.85; C -1.47 0.85 2.85; C 0.00 -1.70 -2.85; C 1.47 0.85 -2.85; C 0.00 -1.70 2.85; C 1.47 0.85 2.85; C 2.94 -1.70 0.00; C -2.94 -1.70 0.00; C 0.00 3.40 0.00"}, "the highest saddle, in r²SCAN": {"on a hop in which": "an atom of C moves 1.71 Å and the guest moves 1.61 Å", "guest's nearest atoms' distances, Å": {"C": [2.0, 2.2, 2.22], "W": [2.25, 2.25, 2.31, 2.31]}, "guest's Bader charge, e": 0.21, "guest's Bader volume, Å³": 9.6, "guest's moment, μB": 0.0, "relaxation volume, Å³": 15.9, "atoms around the guest (x y z from it, Å)": "C 0.59 1.91 0.00; C -0.63 -2.11 0.00; C -2.15 0.53 0.00; W 0.88 -1.38 -1.55; W 0.88 -1.38 1.55; W -0.79 1.46 1.60; W -0.79 1.46 -1.60; W -2.11 -1.21 -1.43; W -2.11 -1.21 1.43; W 2.26 1.35 1.42; W 2.26 1.35 -1.42; C 0.80 0.48 2.86; C 0.80 0.48 -2.86; C -0.62 3.03 0.00; C 2.28 -2.09 0.00"}, "path": {"about": "Energies here are r²SCAN's with the quicker settings, over form A, which is the lowest with the final ones. These hops can be repeated without end, and each round advances the guest by 2.52 Å along [1 -1 0] on average.", "forms": {"A": {"energy, eV": 0.0, "form": "The guest lies off the sites, 1.68 Å from the nearest."}, "B": {"energy, eV": 1.11, "form": "The guest is on a site of C, 0.15 Å from its centre. An atom of C (1.9 Å from the guest) lies off the sites, 1.61 Å from an atom of C."}}, "hops": [{"from": "A", "to": "B", "in which": "an atom of C moves 1.71 Å and the guest moves 1.61 Å", "top, eV": 2.33}, {"from": "B", "to": "A", "in which": "an atom of C moves 1.71 Å and the guest moves 1.61 Å", "top, eV": 2.33}]}, "run_times": ["r²SCAN relaxation of the perfect supercell, in our DFT code (128 atoms): 47 s on 16 vCPUs (AMD EPYC).", "r²SCAN single points at the full cutoff, on the fine mesh with a search for lower electronic states, and on the coarse mesh, in our DFT code (128 atoms): 577 s on 16 vCPUs (AMD EPYC).", "single points in PBEsol, RPBE, optB86b-vdW, in our DFT code (128 atoms): 96 s on 8 vCPUs (AMD EPYC).", "relaxations of a reference crystal or molecule in each functional, in our DFT code, 8 runs (1 to 8 atoms): 4 to 217 s each on 8 vCPUs (AMD EPYC, Intel Xeon).", "a search for forms and paths with the learned potential PET-OMat-S 1.0, which only proposes structures (129 atoms): 2,505 s on 8 vCPUs (AMD EPYC).", "a stretch of the search for the lowest path, which is many r²SCAN relaxations and elastic bands, in our DFT code (129 atoms): 127 s on one H100.", "r²SCAN single points at the full cutoff, on the fine mesh with a search for lower electronic states, and on the coarse mesh, in our DFT code, 3 runs (129 atoms): 26 to 37 s each on one H100.", "single points in PBEsol, RPBE, optB86b-vdW, in our DFT code (129 atoms): 24 s on one H100."]}